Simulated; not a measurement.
{"series": "Paramagnetic vanadium as an interstitial, at the charge +1, with S = 2", "what_changes": "the host or the site, and with them perhaps the atom that holds the spin", "about": "These values are gathered from the members' own records, and the series may have further members that aren't given here. A pair of members is compared in the methods that have both. The methods disagree on it if two put it in opposite orders, each by more than any stated margin, and it's otherwise too close to tell if one is within that margin. Signs are counted likewise. A percentage is null where the mean size is within the margin. Agreement between methods doesn't show that they're right.", "quantities": [{"quantity": "the isotropic hyperfine coupling of ⁵¹V, in MHz", "methods_and_checks": ["These are calculated by DFT in VASP, in HSE06, a dielectric-dependent PBE0, r²SCAN and PBEsol, all at HSE06's static structure, with no spin–orbit coupling. Even in the hybrids, a small isotropic part can be off by tens of per cent or more for that reason, as each record's tests on radicals show. Each cell has one k-point. For the same spin density a coupling goes as 1/S. Against measured couplings, HSE06's median error in size was 7% for nuclei other than transition-metal guests' own, which passed our check, and 39% for those, which missed it: d³ and d⁵ ions were too small, and the d⁷ and d⁸ ions of Co, Ni and Cu too large."], "members": [{"member": "V_i(+1) in SiGe, ordered as zinc blende (the real alloy is random)", "note": "another state is close", "HSE06": -62.8, "DD-PBE0": -50.5}, {"member": "V_i(+1) in germanium", "HSE06": -69.6, "DD-PBE0": -56.0}, {"member": "V_i(+1) in silicon", "note": "another state is close", "HSE06": -56.7, "DD-PBE0": -47.1}]}, {"quantity": "the net spin in the space that is nearer to the guest than to any other atom, in electrons", "methods_and_checks": ["These are calculated by DFT in VASP, in HSE06, a dielectric-dependent PBE0, r²SCAN and PBEsol, all at HSE06's static structure, with no spin–orbit coupling. Even in the hybrids, a small isotropic part can be off by tens of per cent or more for that reason, as each record's tests on radicals show. Each cell has one k-point. For the same spin density a coupling goes as 1/S. Against measured couplings, HSE06's median error in size was 7% for nuclei other than transition-metal guests' own, which passed our check, and 39% for those, which missed it: d³ and d⁵ ions were too small, and the d⁷ and d⁸ ions of Co, Ni and Cu too large."], "members": [{"member": "V_i(+1) in SiGe, ordered as zinc blende (the real alloy is random)", "note": "another state is close", "HSE06": 2.936, "DD-PBE0": 2.624, "r²SCAN": 2.709, "PBEsol": 2.213}, {"member": "V_i(+1) in germanium", "HSE06": 3.092, "DD-PBE0": 2.856, "r²SCAN": 2.953, "PBEsol": 2.442}, {"member": "V_i(+1) in silicon", "note": "another state is close", "HSE06": 2.79, "DD-PBE0": 2.484, "r²SCAN": 2.543, "PBEsol": 2.03}], "agreement": {"margin": 0.02, "all methods": {"on_each_member's_sign": {"agree": 3, "disagree": 0}, "on_each_pair's_order": {"agree": 3, "disagree": 0}}, "DD-PBE0 against HSE06": {"on_each_member's_sign": {"agree": 3, "disagree": 0}, "on_each_pair's_order": {"agree": 3, "disagree": 0}, "mean_difference": -0.285, "mean_absolute_difference_as_percent_of_the_mean_size": 9.7, "mean_absolute_difference_in_changes_between_members_as_percent_of_their_mean_size": 25.2}, "r²SCAN against HSE06": {"on_each_member's_sign": {"agree": 3, "disagree": 0}, "on_each_pair's_order": {"agree": 3, "disagree": 0}, "mean_difference": -0.204, "mean_absolute_difference_as_percent_of_the_mean_size": 7.0, "mean_absolute_difference_in_changes_between_members_as_percent_of_their_mean_size": 35.8}, "PBEsol against HSE06": {"on_each_member's_sign": {"agree": 3, "disagree": 0}, "on_each_pair's_order": {"agree": 3, "disagree": 0}, "mean_difference": -0.711, "mean_absolute_difference_as_percent_of_the_mean_size": 24.2, "mean_absolute_difference_in_changes_between_members_as_percent_of_their_mean_size": 36.4}}}]}